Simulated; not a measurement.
{"property": "segregation of a dopant, solute or vacancy to a planar fault", "host": "RuAl", "host_structure": "B2", "fault": "antiphase boundary on (1 1 0), with a shift of 1/2[1 -1 1]", "guest": "Cu on a site of Al", "series": ["Guests on sites of Al at the antiphase boundary on (1 1 0), with a shift of 1/2[1 -1 1] in B2 RuAl"], "definition": "A segregation energy is that of the cell with the guest at a site, less that with it at the reference, 11.6 Å from the fault's middle. A negative one means that the fault binds the guest. As the clean fault relaxed, its two sides moved 0.6 Å sideways from the ideal structure's.", "method": "r²SCAN, with plane waves and PAW, in a fixed periodic cell of 132 sites, in which the faults lie 23 Å apart and the guest 8.4 Å from its images. The learned potential PET-MAD, which knows no charge, relaxed 15 starts, with the guest or its neighbours pushed off each site. r²SCAN relaxed every atom, from each ideal site, keeping each start's symmetry. The plane waves faded out smoothly about a cutoff of 450 eV, with Gaussian smearing of 0.2 eV, and energies are taken to zero width. It was relaxed on 3×3×1 k-points, and its energy is on 9×8×2. The DFT code's search for lower electronic states ran on each final structure, on the coarser mesh, and included magnetic ones. PBEsol and RPBE repeated the main sites as single points on r²SCAN's structures, at 360 and 360 eV. The structures were scaled by 0.998 for PBEsol and 1.013 for RPBE, which brings the pure host to that functional's own volume. There is no spin–orbit coupling, and no vibration or temperature. Neighbours are listed out to 3.15 Å, or to 1.22 times the nearest one's distance if that is more.", "known_errors": "These segregation energies haven't been checked against measurements. Wider or longer cells, or denser k-meshes, moved the energies of ten substitutional solutes in nonmagnetic elemental metals by 0.005 eV (5%) on average, and at most by 0.02. Larger cells weren't tried in compounds. A search with three times the starts and no symmetry changed one of 13 cases drawn at random, none of them an interstitial, by over 0.01 eV. That was Ni in TiN, by 0.06, which can leave its site in several directions. A metal's expansion is an estimate, corrected by the finer mesh's stress and a guessed stiffness, and can differ by 0.05 Å from its relaxed structure's.", "segregation_energy_on_the_site_nearest_the_fault's_middle_eV": {"r2SCAN": -0.359, "PBEsol": -0.342, "RPBE": -0.351}, "agreement": "The methods agree on the sign. They span 0.017, or 5% of their mean size.", "sites": [{"height_ang": -1.13, "segregation_energy_eV": {"r2SCAN": -0.359, "PBEsol": -0.342, "RPBE": -0.351}, "r2SCAN": {"without_the_guest": {"neighbours_ang": "2 Ru at 2.525, 2 Ru at 2.578, 2 Ru at 2.598, 1 Ru at 2.761, 2 Al at 2.876, 1 Al at 2.922, 1 Al at 2.974, 2 Al at 2.983"}, "neighbours_ang": "2 Ru at 2.581, 2 Ru at 2.587, 2 Ru at 2.621, 1 Ru at 2.649, 1 Al at 2.667, 1 Al at 2.672, 1 Al at 2.982, 1 Al at 2.989, 1 Al at 3.069, 1 Al at 3.142", "move_off_the_site_ang": 0.2, "segregation_on_the_coarser_mesh_eV": -0.373}}, {"height_ang": -3.19, "segregation_energy_eV": {"r2SCAN": 0.013, "PBEsol": -0.015, "RPBE": -0.031}, "r2SCAN": {"without_the_guest": {"neighbours_ang": "2 Ru at 2.574, 4 Ru at 2.583, 2 Ru at 2.670, 1 Al at 2.922, 1 Al at 2.965, 2 Al at 2.976, 2 Al at 2.983"}, "neighbours_ang": "6 Ru at 2.571, 2 Ru at 2.634, 1 Al at 2.885, 1 Al at 2.934, 2 Al at 2.995, 1 Al at 3.011, 1 Al at 3.017", "move_off_the_site_ang": 0.04, "segregation_on_the_coarser_mesh_eV": 0.008}}, {"height_ang": -5.28, "segregation_energy_eV": {"r2SCAN": 0.049}, "r2SCAN": {"without_the_guest": {"neighbours_ang": "4 Ru at 2.583, 4 Ru at 2.588, 1 Al at 2.965, 2 Al at 2.979, 3 Al at 2.984"}, "neighbours_ang": "6 Ru at 2.558, 2 Ru at 2.577, 1 Al at 2.976, 1 Al at 2.983, 2 Al at 2.992, 2 Al at 2.998", "move_off_the_site_ang": 0.01, "segregation_on_the_coarser_mesh_eV": 0.018}}, {"height_ang": -9.5, "segregation_energy_eV": {"r2SCAN": -0.012}, "r2SCAN": {"without_the_guest": {"neighbours_ang": "8 Ru at 2.583, 4 Al at 2.983, 2 Al at 2.987"}, "neighbours_ang": "6 Ru at 2.559, 2 Ru at 2.562, 4 Al at 2.993, 2 Al at 2.998", "move_off_the_site_ang": 0.0, "segregation_on_the_coarser_mesh_eV": -0.028}}, {"height_ang": -11.61, "role": "the reference", "stands_at_eV": 0.0, "r2SCAN": {"without_the_guest": {"neighbours_ang": "8 Ru at 2.584, 6 Al at 2.982"}, "neighbours_ang": "8 Ru at 2.561, 4 Al at 2.990, 2 Al at 2.997", "move_off_the_site_ang": 0.0}}], "relaxation_volume_at_the_reference_from_the_cell's_pressure_r2SCAN_ang3": -1.2, "clean_fault_r2SCAN": {"energy_mJ_per_m2": 610, "expansion_along_the_normal_ang": 0.17, "volume_for_each_site_ang3": 13.37}, "perfect_crystal_r2SCAN": {"space_group": "Pm-3m (221)", "unstrained_cell_to_which_the_indices_refer": {"a_ang": 2.983, "b_ang": 2.983, "c_ang": 2.983, "alpha": 90.0, "beta": 90.0, "gamma": 90.0}, "bulk_modulus_at_fixed_shape_and_sites_GPa": 220}, "structures_r2SCAN": {"about": "The atoms are those nearest the guest, in Å from it, with z along the fault's normal.", "cell_ang": [[0.0, 8.438, 0.0], [-8.95, 0.0, 0.0], [-1.492, 0.559, 23.374]], "at_a_height_of_-1.13_ang": ["Cu 0.000 0.000 0.000", "Ru -1.496 2.102 -0.076", "Ru 1.501 2.099 -0.076", "Ru 1.473 -2.125 -0.054", "Ru -1.471 -2.128 -0.055", "Ru 1.453 -0.047 -2.180", "Ru -1.451 -0.047 -2.183", "Ru -0.002 -1.663 2.062", "Al 1.470 0.450 2.180", "Al -1.477 0.451 2.180", "Al -2.976 -0.013 -0.190", "Al 2.983 -0.014 -0.189", "Al 0.002 2.070 -2.267", "Al 0.002 -2.174 -2.269", "Ru -0.001 2.581 2.025", "Ru 2.977 -1.630 2.046", "Ru -2.983 -1.631 2.045", "Al 0.003 4.209 -0.203", "Ru -0.002 0.491 4.232", "Al -2.984 2.053 -2.273", "Al 2.989 2.054 -2.273", "Al -2.981 -2.151 -2.267", "Al 2.984 -2.152 -2.267", "Al 0.003 -0.047 -4.342", "Ru 2.969 2.580 2.037", "Ru -2.975 2.581 2.039", "Al 1.484 -3.756 2.203", "Al -1.490 -3.757 2.202"], "at_the_reference": ["Cu 0.000 0.000 0.000", "Ru -1.482 -0.002 2.086", "Ru 1.482 0.002 -2.086", "Ru 1.482 -2.087 0.001", "Ru 1.482 2.087 0.002", "Ru -1.482 -2.087 -0.002", "Ru -1.482 2.087 -0.001", "Ru 1.487 -0.003 2.087", "Ru -1.487 0.003 -2.087", "Al -0.001 -2.115 -2.112", "Al 0.001 2.115 2.112", "Al 0.001 -2.119 2.112", "Al -0.001 2.119 -2.112", "Al 2.997 0.000 0.000", "Al -2.997 0.000 0.000", "Al 2.981 -2.106 -2.104", "Al -2.981 2.106 2.104", "Al 2.980 2.110 -2.103", "Al -2.980 -2.110 2.103", "Al 0.002 0.000 4.215", "Al -0.002 0.000 -4.215", "Al 2.984 2.106 2.105", "Al -2.984 -2.106 -2.105", "Al 2.984 -2.110 2.104", "Al -2.984 2.110 -2.104", "Al 0.000 4.219 0.000"]}, "run_times": ["r²SCAN relaxation of the perfect crystal, in the DFT code (2 atoms): 15 s on 8 vCPUs (AMD EPYC).", "a search of a boundary's structures on the learned potential PET-MAD (22 atoms): 35 s on 16 vCPUs (Intel Xeon).", "r²SCAN relaxation of a fault, with single points of it and of the perfect crystal, in the DFT code (22 atoms): 581 s on 16 vCPUs (AMD EPYC).", "a search of a guest's sites and forms on the learned potential PET-MAD (132 atoms): 55 s on 16 vCPUs (AMD EPYC).", "r²SCAN runs of the wide cell without a guest, in the DFT code, 2 runs (132 atoms): 287 to 456 s each on 16 vCPUs (AMD EPYC).", "r²SCAN relaxation and single point of a guest at one site, in the DFT code, 5 runs (132 atoms): 1,053 to 1,313 s each on 16 vCPUs (AMD EPYC, Intel Xeon).", "PBEsol search for the perfect crystal's volume, in the DFT code (2 atoms): 6 s on 8 vCPUs (AMD EPYC).", "PBEsol single points on r²SCAN's structures, in the DFT code, 3 runs (132 atoms): 449 to 795 s each on 16 vCPUs (AMD EPYC, Intel Xeon).", "RPBE search for the perfect crystal's volume, in the DFT code (2 atoms): 9 s on 8 vCPUs (AMD EPYC).", "RPBE single points on r²SCAN's structures, in the DFT code, 3 runs (132 atoms): 540 to 624 s each on 16 vCPUs (AMD EPYC, Intel Xeon)."]}